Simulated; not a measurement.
{"reaction": "Pt(CH2CHCH2)2 + N2O → PtO(CH2CHCH2)2 + N2", "what": "Oxidation in the gas: N2O gives its O to the metal.", "abbreviations": {"CH2CHCH2": "allyl"}, "about": "One reaction of two uncharged molecules in the gas. The first is a precursor for atomic layer or chemical vapour deposition, a fragment of one or the product of its earlier exchanges, and the other a co-reactant, etchant, by-product or radical that it may meet. Such reactions run where doses overlap, and are only analogues of those on a surface. The reaction was listed by rule, so the same pair may react faster in another way, and its molecules may never have been made. Each is taken as a monomer, though some, such as BH3 and many of Al's, dimerise. Formulas show which atoms are joined, and no multiple bonds.", "method": {"program": "PySCF 2.15.1, in Gaussian basis sets with density fitting. Elements beyond Kr have scalar-relativistic core potentials, and lighter ones no relativity.", "search": "The learned potential OrbMol-v2 searched each molecule's shapes, conformers and spins. It sought the path from random guesses with the bonds half made, and by drawing the free molecules together, and followed each saddle down on both sides. Isomers of one complex are taken to interconvert freely.", "structures": "The lowest few forms of each molecule and the lowest path's saddles were relaxed in ωB97X-D3(BJ), in def2-TZVP with def2-SVP on C and H. So were that path's intermediates, and the reactants' complex and the deepest one where the potential binds them by over 34 kJ/mol, in one whole spin. That functional also gave the harmonic vibrations (by finite differences), the dipoles, the Mayer bond orders and the Hirshfeld charges, whose free atoms are spherical, spin-restricted Hartree–Fock ones.", "energies": "Single points on those structures in def2-TZVPD, with no counterpoise correction. ωB97M-V is the main method, and each molecule has the spin that is lowest in it. Open shells are unrestricted, and so is a singlet saddle, pair's complex or molecule with a partly filled d shell, where ωB97X-D3(BJ) finds that lower. Those states were tested for stability only in that functional, from which the others start. The d⁰ molecules of Cr, Ru and Os were tested too, unless a doubt says otherwise, but are taken as open shells only where all four functionals prefer that by 8 kJ/mol or more, since exact exchange favours it. Other singlet molecules are restricted and untested. r²SCAN has no exact exchange, and usually puts barriers too low. Spin–orbit coupling is left out, but for the levels of free O, OH and halogen atoms, which are from separate first-order PBE0 runs in our DFT code.", "CCSD(T)": "On restricted Hartree–Fock orbitals with a frozen core, in def2-TZVPP, plus MP2's change on going to def2-QZVPP. It isn't extrapolated to a complete basis. Transition metals' outer s and p shells, and the d shells of Ga to Br and In to I, are correlated in these valence bases with no counterpoise correction, which overbinds their saddles and complexes (by up to 26 kJ/mol, or 39%, in a few tests in MP2).", "thermal_terms": "Ideal gases at 1 bar, of rigid rotors with unscaled harmonic vibrations, each in one conformer. The entropy of modes under about 100 cm⁻¹ is damped by Grimme's formula. All the methods share these terms.", "rates": "Transition-state theory from the free reactants over each saddle, with Eckart's tunnelling. That is in series with their meeting, as hard spheres 5 Å across, and with the products' parting, by detailed balance with such a meeting (or for a single product, with its falling apart at kT/h). They're forward rates, in the limit of high pressure, with any complex in a steady state. An error of 10 kJ/mol changes one eightfold at 300 °C. The shared entropies' error can be tenfold too, and isn't in the spread."}, "known_errors": ["Against measurements on small molecules, ωB97M-V missed three of our five marks. Its reaction enthalpies are off by 7 kJ/mol on average (8%) in 27 cases with no transition metal, which passed, and by 20 (24%) in 14 with one, which missed. Its 16 rates of abstraction are off threefold on average, which passed. Its 12 other rates are off twentyfold, and their changes between like cases by 106%, which missed. The worst are its only two of transition metals: Ti(NMe2)4 with NH3 is ten million times too slow, for no known reason, and Fe(CO)4 with H2, which changes spin, 20,000 times too fast. Its 20 activation energies are off by 7 kJ/mol (42%), which missed. In that order CCSD(T), which lacks that Ti case, is off by 6%, 16%, elevenfold, eightfold and 21%. Four more cases have no calculated rate. Nearly all the rates are of silanes and germanes, and none is of Mo, W, Ru, Rh or Ir, nor of an exchange between centres, a silylation, an addition to an oxo or a transfer of O.", "In 47 random cases with a rate, most of them small, a separate search from other random starts gave one over ten times higher in 1 (2%), by 300,000 times, and over ten times lower in 2.", "DFT refines only the potential's lowest saddle for a stage, unless that fails. "], "molecules": {"Pt(CH2CHCH2)2": {"spin": "singlet", "charges_e": ["Pt +0.27"], "dipole_D": 0.32, "symmetry_number": 2}, "N2O": {"spin": "singlet", "reacting_bonds": ["N–O 1.18 Å, order 1.74"], "charges_e": ["N +0.22"], "dipole_D": 0.16, "symmetry_number": 1}, "PtO(CH2CHCH2)2": {"spin": "singlet", "reacting_bonds": ["Pt–O 1.76 Å, order 1.59"], "charges_e": ["Pt +0.48"], "dipole_D": 5.27, "symmetry_number": 1}, "N2": {"spin": "singlet", "dipole_D": 0.0, "symmetry_number": 2}}, "reaction_enthalpy_at_298_K_kJ_mol": {"ωB97M-V": 15.2, "PW6B95-D3(BJ)": 19.6, "PBE0-D3(BJ)": 34.7, "r²SCAN-D4": 0.9, "CCSD(T)": -35.0, "range": "69.7 kJ/mol, 331% of their mean size", "signs": "differ"}, "of_which_zero_point_kJ_mol": -6.1, "reaction_entropy_at_298_K_J_mol_K": 20.9, "ωB97M-V_reaction_free_energy_at_1_bar_kJ_mol": {"100 °C": 7.9, "200 °C": 6.4, "300 °C": 4.9, "400 °C": 3.5}, "paths": [{"whole_spin": "singlet", "tries": 600, "path": "The lowest found. A lower one may exist.", "stages": [{"saddle_between": "the reactants' complex and the products' complex, by descents on the potential, whose saddle is like this one", "imaginary_mode_cm-1": "640i", "enthalpy_over_the_free_reactants_at_298_K_kJ_mol": {"ωB97M-V": 196.8, "PW6B95-D3(BJ)": 199.1, "PBE0-D3(BJ)": 212.9, "r²SCAN-D4": 184.1, "CCSD(T)": 183.3, "range": "29.6 kJ/mol, 15% of their mean size", "signs": "agree"}, "of_which_zero_point_kJ_mol": -7.7, "entropy_at_298_K_J_mol_K": -114.2, "parting": ["N–O 1.69 Å, order 0.46"], "forming": ["Pt–O 2.20 Å, order 0.55"], "charge_on_the_first_reactants_atoms_e": 0.21, "structure_Å": "Pt 0.00 0.00 0.00; C 1.38 1.35 -1.00; H 1.00 1.31 -2.02; H 2.46 1.27 -0.86; C 0.64 2.04 0.00; H 1.16 2.33 0.92; C -0.78 2.02 0.03; H -1.35 2.04 -0.90; H -1.28 2.42 0.92; C -1.34 -1.33 1.06; H -0.97 -1.28 2.09; H -2.42 -1.25 0.94; C -0.60 -2.05 0.08; H -1.12 -2.35 -0.83; C 0.82 -2.01 0.05; H 1.39 -2.02 0.98; H 1.33 -2.43 -0.82; N -1.71 -0.90 -4.48; N -1.60 -0.41 -3.51; O -1.00 -0.09 -1.96"}]}], "rates": {"°C": [100, 200, 300, 400], "log10_rate_constant_cm3_per_molecule_and_s": {"ωB97M-V": [-39.9, -34.0, -30.2, -27.4], "PW6B95-D3(BJ)": [-40.2, -34.3, -30.4, -27.6], "PBE0-D3(BJ)": [-42.2, -35.8, -31.6, -28.7], "r²SCAN-D4": [-38.1, -32.6, -29.0, -26.4], "CCSD(T)": [-38.0, -32.5, -28.9, -26.4], "range": [4.2, 3.3, 2.7, 2.3]}, "ωB97M-V_log10_chance_per_collision": [-30.5, -24.6, -20.8, -18.1], "ωB97M-V_limited_at_300_°C_by": "a saddle", "ωB97M-V_tunnelling_factor_at_the_highest_saddle": [1.3, 1.2, 1.1, 1.1]}, "doubts": ["N2O's saddles are easily missed. In 49 such reactions of carbonyls, half as many tries again raised three rates (6%) by two to six powers of ten, so a far faster path may exist.", "Some of these results are doubtful; see the notes after them."], "notes_on_the_results": {"doubts": ["In ωB97X-D3(BJ) PtO(CH2CHCH2)2 has a singlet form at least 220 kJ/mol lower, in which a new C–O bond has formed, so it may not last."]}, "run_times": ["search over shapes, conformers and spins, with the learned potential OrbMol-v2, 4 runs (2 to 18 atoms): 12 to 270 s each on 4 vCPUs (AMD EPYC, Intel Xeon).", "ωB97X-D3(BJ) relaxations and vibrations, and single points in four functionals, in PySCF (17 atoms): 759 s on 8 vCPUs (AMD EPYC).", "ωB97X-D3(BJ) relaxations and vibrations, and single points in four functionals, in PySCF, 2 runs (2 to 3 atoms): 9 to 39 s each on 4 vCPUs (AMD EPYC).", "ωB97X-D3(BJ) relaxations and vibrations, and single points in four functionals, in PySCF (18 atoms): 3,251 s on 16 vCPUs (Intel Xeon).", "search for a reaction's path, with the learned potential OrbMol-v2, 3 runs (20 atoms): 1,127 to 2,348 s each on 16 vCPUs (AMD EPYC, Intel Xeon).", "ωB97X-D3(BJ) saddle search and vibrations, and single points in four functionals, in PySCF (20 atoms): 1,477 s on 8 vCPUs (AMD EPYC).", "CCSD(T) in a triple-zeta basis, and MP2 in that and a quadruple-zeta one, in PySCF, 3 runs (17 to 20 atoms): 2,247 to 13,162 s each on 32 vCPUs (AMD EPYC, Intel Xeon).", "CCSD(T) in a triple-zeta basis, and MP2 in that and a quadruple-zeta one, in PySCF, 2 runs (2 to 3 atoms): 11 to 19 s each on 4 vCPUs (AMD EPYC)."]}